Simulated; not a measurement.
{"formula": "BiBrCl2", "space_group": "Cm", "property": "band gap", "method": {"name": "HSE06, without phonons or spin–orbit coupling, but for the values that name the coupling", "program": "dft", "known_error": "In our tests on 56 compounds of Tl, Pb or Bi, HSE06 without spin–orbit coupling missed the measured gap by 0.5 eV on average, and was usually too wide."}, "notes": ["HSE06's band edges were sought on its k-mesh, at points where the ground state's bands lie at or near their edges, and where its own levels pointed to a narrower gap. So a place that symmetry doesn't fix is usually taken from those bands, and is only rough.", "The change that spin–orbit coupling makes to the gap is from HSE06 made self-consistent with it.", "In our tests on 16 gaps under 4 eV, HSE06 with the coupling was 0.2 eV narrower than measured on average, and it can be 1 eV narrower in an ionic crystal.", "Coordinates of k are in the reciprocal axes of the conventional cell."], "values": {"band_gap_eV": 3.81, "gap_type": "indirect", "valence_top_at": "near k = (0.25, 0, 0.16)", "conduction_bottom_at": "zone-boundary point k = (0, 0, 0.5)", "least_direct_gap_eV": 3.89, "least_direct_gap_at": "zone-boundary point k = (0, 0, 0.5)", "band_gap_with_spin_orbit_eV": 2.86, "least_direct_gap_with_spin_orbit_eV": 2.96}, "structure": {"cell": {"a": 7.051, "b": 12.045, "c": 6.575, "beta": 110.81}, "sites": [["Bi", "4b", 0, 0.1662, 0], ["Br", "4b", 0.2414, 0.1674, 0.7308], ["Cl", "2a", 0.2314, 0, 0.2519], ["Cl", "2a", 0.7719, 0, 0.7472], ["Cl", "4b", 0.2542, 0.3264, 0.243]], "relaxed_in": "r²SCAN+rVV10", "starting_structure": "a guess, made by putting other elements into another crystal's structure, and relaxing or resizing it with learned potentials"}, "ground_state": {"method": "r²SCAN+rVV10", "program": "dft", "energy_above_hull_meV_per_atom": 23, "band_gap_eV": 3.3, "band_gap_with_spin_orbit_eV": 2.39, "magnetic_order": "none"}, "notes_on_the_results": {"notes": ["The remaining notes are on the crystal's structure and ground state.", "An estimate puts this formula's other structure higher. It rests on a stored DFT result in the DFT code's r²SCAN+D4, shifted by a fit to the scale of the DFT code's r²SCAN+rVV10. Only the shift depends on a structure that a learned potential relaxed."]}, "run_times": {"this_property": ["HSE06 single point with band energies, 2 runs (8 atoms): 11 s (3×3×3 k-mesh, bands at 7 k-points) and 11 s (20 k-points, bands at 3 k-points) on 16 vCPUs.", "HSE06+SOC single point with band energies (8 atoms, 20 k-points, bands at 3 k-points): 36 s on 16 vCPUs (AMD EPYC).", "Together these used 15 vCPU-minutes."]}}